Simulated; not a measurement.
{"subject": "Diffusion of Mo's own atoms along the Σ11 (332)[1-10] symmetric tilt boundary of Mo (bcc)", "series": ["Solutes and the host's own atoms diffusing along the Σ11 (332)[1-10] symmetric tilt boundary of Mo (bcc), in which the moving element changes", "Diffusion of the host's own atoms along grain boundaries of Mo (bcc), in which the boundary changes", "Diffusion of the host's own atoms along the Σ11 (332)[1-10] symmetric tilt boundary of metals, in which the host changes"], "method": "Plane-wave PAW r²SCAN, at a cutoff of 450 eV, with no spin–orbit coupling, zero-point energy, tunnelling or entropy. The periodic cell has 152 sites and one defect, 10.3 Å from its images. Its size is fixed, as are the atoms at its second boundary, 13.0 Å away. The perfect crystal's cell has 128 sites, and meshes that are about as dense. A learned potential proposed the defect's forms and the hops between them, some of several atoms at once, within about 4.5 Å of the boundary. An optimiser of ours then relaxed on r²SCAN's forces the forms that might be lowest, and the forms and saddles of the lowest routes, aiming at 0.03 eV/Å, on 4 k-points and with a Gaussian smearing of 0.25 eV. Those runs had no spin. For some lesser hop it found only a path that stays under the route's top, and no saddle. Hops in which atoms pass from site to site in a ring round the cell were left out. Each relaxed hop was traced from end to end, in steps that move no atom by more than about 1 Å, so a short one may have no points but its ends and its top. No frequencies were calculated. Each energy is a single point on 24 k-points, with a search for lower electronic states, extrapolated from a smearing of 0.15 eV. There the program solves a few k-points and interpolates to the rest, and the search's trials take a coarser mesh. The other methods are such single points on r²SCAN's deciding structures, on 24 k-points, scaled to their own volume of Mo: PBEsol (300 eV, lengths × 0.9932) and RPBE (300 eV, lengths × 1.008). Lengths, charges and moments are r²SCAN's. A route is a chain of hops that carries the defect on without end, at least partly along the named direction, and its migration barrier is its highest point over that defect's lowest form. An activation energy adds the cost of forming that defect, with the host's atoms taken from or given to the perfect crystal.", "known_errors": "In random cases without a gap, a second search, twice as hard and on another potential, changed the easiest direction's value by 0.03 eV on average (2% of the mean value), and by over 0.1 eV in 4 of 32, and the other direction's by 0.02 eV on average (1% of the mean value), and by over 0.1 eV in 3 of 32. In tests, mostly of metals' grain boundaries, a new search in a cell of about twice the area changed the easiest direction's value by 0.15 eV on average (8% of the mean value), and by over 0.1 eV in 7 of 12, and the other direction's by 0.13 eV on average (6% of the mean value), and by over 0.1 eV in 3 of 11. One ordered boundary or interface at 0 K isn't a real one, which is more disordered and has many routes.", "lab_check": "This sort missed its lab check, of activation energies in metals. Differences between guests in one metal were off by 0.41 eV, or 148% of their measured size. Differences between metals' self-diffusion were off by 0.50 eV, or 54% of their measured size. Most guests' measurements are of the triple product, which includes segregation, and were compared with the route's top over the guest in the perfect crystal. The median of three of our higher-energy boundaries stood for a polycrystal. Each was taken in its easiest direction, though a real polycrystal needs the harder ones too.", "clean_boundary": {"method": "r²SCAN", "crystal": "bcc", "sigma": 11, "disorientation_deg": 50.48, "energy_J_m2": 1.934, "excess_volume_A": 0.22, "work_of_separation_J_m2": 4.58, "roomiest_hole_radius_A": 2.0, "roomiest_hole_radius_in_the_bulk_A": 1.76, "repeat_in_coincidence_cells": 1, "found_by": "A search of 5,443 trials on interatomic potentials, ranked by the learned PET-MAD, varied the grains' slide, the boundary's number of atoms and its repeat, at the crystal's composition. r²SCAN relaxed the lowest candidates, and this is the lowest of those that ended soundly, or the simplest that ties with it. Another form lies within 3% of its energy."}, "in_the_perfect_crystal": [{"defect": "the Mo vacancy", "searched": {"PET-MAD": {"starts": 5, "forms": 1, "paths": 2}, "r²SCAN": {"forms": 1, "paths": 1}}, "forms": [{"form": "A", "emptiest_Mo_site_before_it_was_emptied": {"neighbours_A": {"Mo": [2.73, 2.73, 2.73, 2.73, 2.73, 2.73, 2.73, 2.73, 3.15, 3.15, 3.15, 3.15, 3.15, 3.15]}, "next_atom_beyond_those_A": 4.46, "Voronoi_volume_A3": 15.6}, "nearest_atom_to_that_site_now_A": 2.71, "over_the_lowest_form_eV": {"r²SCAN": 0.0}}], "formation_energy_eV": {"r²SCAN": 3.06, "PBEsol": 2.98, "RPBE": 2.76}, "main_hops": [{"hop": 1, "between_forms": ["A", "A"], "atoms_that_move_A": [["Mo", 2.7]], "Mo_at_the_top": {"neighbours_A": {"Mo": [2.65, 2.65, 2.66, 2.68, 2.68, 2.69]}, "next_atom_beyond_those_A": 3.27, "Voronoi_volume_A3": 19.3, "Bader_charge_e": 0.13}, "top_over_its_two_ends_eV": {"r²SCAN": [1.35, 1.35]}, "top_over_the_lowest_form_eV": {"r²SCAN": 1.35}}], "lowest_route_in_any_direction": {"hops_in_a_repeat": 1, "repeat_A": 2.74, "highest_hop": 1, "migration_barrier_eV": {"r²SCAN": 1.35, "PBEsol": 1.24, "RPBE": 1.19}}}, {"defect": "the Mo interstitial", "searched": {"PET-MAD": {"starts": 39, "forms": 3, "paths": 282}, "r²SCAN": {"forms": 3, "paths": 6, "further_tops_looked_at": 29}}, "forms": [{"form": "A", "Mo_atom_farthest_off_a_site": {"neighbours_A": {"Mo": [2.22, 2.28, 2.49, 2.63, 2.63, 2.77, 2.78]}, "next_atom_beyond_those_A": 3.04, "Voronoi_volume_A3": 13.9, "from_the_nearest_Mo_site_A": 1.11, "Bader_charge_e": -0.23}, "host_atoms_well_off_their_sites": 2, "over_the_lowest_form_eV": {"r²SCAN": 0.0}}, {"form": "B", "Mo_atom_farthest_off_a_site": {"neighbours_A": {"Mo": [2.22, 2.28, 2.49, 2.63, 2.63, 2.77, 2.77]}, "next_atom_beyond_those_A": 3.03, "Voronoi_volume_A3": 13.9, "from_the_nearest_Mo_site_A": 1.11, "Bader_charge_e": -0.23}, "host_atoms_well_off_their_sites": 2, "over_the_lowest_form_eV": {"r²SCAN": 0.0}}], "formation_energy_eV": {"r²SCAN": 7.97, "PBEsol": 7.82, "RPBE": 7.41}, "main_hops": [{"hop": 1, "between_forms": ["A", "B"], "atoms_that_move_A": [["Mo", 0.72]], "Mo_at_the_top": {"neighbours_A": {"Mo": [2.25, 2.25, 2.54, 2.54, 2.7, 2.7, 2.85, 2.86]}, "next_atom_beyond_those_A": 3.25, "Voronoi_volume_A3": 13.9, "Bader_charge_e": -0.26}, "top_over_its_two_ends_eV": {"r²SCAN": [0.07, 0.07]}, "top_over_the_lowest_form_eV": {"r²SCAN": 0.07}}], "lowest_route_in_any_direction": {"hops_in_a_repeat": 2, "repeat_A": 5.46, "highest_hop": 1, "migration_barrier_eV": {"r²SCAN": 0.07, "PBEsol": 0.05, "RPBE": 0.06}}}], "at_the_boundary": [{"defect": "the Mo vacancy", "searched": {"PET-MAD": {"starts": 37, "forms": 19, "paths": 251}, "r²SCAN": {"forms": 5, "paths": 3, "further_tops_looked_at": 11}}, "forms": [{"form": "A", "emptiest_Mo_site_before_it_was_emptied": {"height_A": 0.65, "neighbours_A": {"Mo": [2.53, 2.55, 2.66, 2.66, 2.66, 2.92, 2.92, 3.0, 3.0, 3.01, 3.01, 3.11]}, "next_atom_beyond_those_A": 4.18, "Voronoi_volume_A3": 15.6}, "nearest_atom_to_that_site_now_A": 2.31, "over_the_lowest_form_eV": {"r²SCAN": 0.0}}, {"form": "B", "emptiest_Mo_site_before_it_was_emptied": {"height_A": 1.87, "neighbours_A": {"Mo": [2.53, 2.66, 2.67, 2.68, 2.71, 2.71, 2.81, 2.81, 3.09, 3.09, 3.11, 3.15]}, "next_atom_beyond_those_A": 3.78, "Voronoi_volume_A3": 15.5}, "nearest_atom_to_that_site_now_A": 2.13, "over_the_lowest_form_eV": {"r²SCAN": 0.23}}, {"form": "C", "emptiest_Mo_site_before_it_was_emptied": {"height_A": 1.87, "neighbours_A": {"Mo": [2.53, 2.66, 2.67, 2.68, 2.71, 2.71, 2.81, 2.81, 3.09, 3.09, 3.11, 3.15]}, "next_atom_beyond_those_A": 3.78, "Voronoi_volume_A3": 15.5}, "nearest_atom_to_that_site_now_A": 2.12, "over_the_lowest_form_eV": {"r²SCAN": 0.3}}, {"form": "D", "emptiest_Mo_site_before_it_was_emptied": {"height_A": 3.15, "neighbours_A": {"Mo": [2.55, 2.68, 2.71, 2.71, 2.71, 2.74, 2.74, 2.74, 3.14, 3.14, 3.14, 3.15, 3.25, 3.25]}, "next_atom_beyond_those_A": 4.34, "Voronoi_volume_A3": 15.3}, "nearest_atom_to_that_site_now_A": 1.99, "over_the_lowest_form_eV": {"r²SCAN": 0.6}}, {"form": "E", "emptiest_Mo_site_before_it_was_emptied": {"height_A": 0.96, "neighbours_A": {"Mo": [2.66, 2.66, 2.78, 2.81, 2.81, 2.87, 3.0, 3.0, 3.24, 3.24, 3.25, 3.25, 3.25, 3.43]}, "next_atom_beyond_those_A": 3.78, "Voronoi_volume_A3": 17.8}, "nearest_atom_to_that_site_now_A": 2.43, "over_the_lowest_form_eV": {"r²SCAN": 0.93}}], "formation_energy_eV": {"r²SCAN": 1.8, "PBEsol": 1.87, "RPBE": 1.72}, "main_hops": [{"hop": 1, "between_forms": ["B", "A"], "atoms_that_move_A": [["Mo", 1.9]], "Mo_at_the_top": {"height_A": 0.7, "neighbours_A": {"Mo": [2.51, 2.66, 2.66, 2.79, 3.08, 3.08, 3.08, 3.09, 3.25, 3.35]}, "next_atom_beyond_those_A": 3.75, "Voronoi_volume_A3": 19.4, "Bader_charge_e": 0.1}, "top_over_its_two_ends_eV": {"r²SCAN": [0.68, 0.91]}, "top_over_the_lowest_form_eV": {"r²SCAN": 0.91}}, {"hop": 2, "between_forms": ["B", "A"], "atoms_that_move_A": [["Mo", 2.44]], "Mo_at_the_top": {"height_A": 1.36, "neighbours_A": {"Mo": [2.39, 2.58, 2.58, 2.68]}, "next_atom_beyond_those_A": 3.07, "Voronoi_volume_A3": 18.5, "Bader_charge_e": 0.11}, "top_over_its_two_ends_eV": {"r²SCAN": [0.72, 0.95]}, "top_over_the_lowest_form_eV": {"r²SCAN": 0.95}}, {"hop": 3, "between_forms": ["E", "A"], "atoms_that_move_A": [["Mo", 2.32]], "Mo_at_the_top": {"height_A": 0.66, "neighbours_A": {"Mo": [2.58, 2.66, 2.67, 2.69, 2.8, 2.94, 3.14, 3.21]}, "next_atom_beyond_those_A": 3.35, "Voronoi_volume_A3": 20.1, "Bader_charge_e": 0.06}, "top_over_its_two_ends_eV": {"r²SCAN": [0.39, 1.33]}, "top_over_the_lowest_form_eV": {"r²SCAN": 1.33}}], "lowest_route_along_[1-10]": {"hops_in_a_repeat": 2, "repeat_A": {"[1-10]": 4.46, "[11-3]": 0.0}, "highest_hop": 3, "migration_barrier_eV": {"r²SCAN": 1.33, "PBEsol": 1.3, "RPBE": 1.19}}, "lowest_route_along_[11-3]": {"hops_in_a_repeat": 4, "repeat_A": {"[1-10]": 0.0, "[11-3]": 5.23}, "highest_hop": 2, "migration_barrier_eV": {"r²SCAN": 0.95, "PBEsol": 0.83, "RPBE": 0.82}}}, {"defect": "the Mo interstitial", "searched": {"PET-MAD": {"starts": 97, "forms": 30, "paths": 2197}, "r²SCAN": {"forms": 14, "paths": 23, "further_tops_looked_at": 97}}, "forms": [{"form": "A", "Mo_atom_farthest_off_a_site": {"height_A": 0.91, "neighbours_A": {"Mo": [2.29, 2.42, 2.48, 2.65, 2.65, 2.75, 2.75, 2.88, 2.89]}, "next_atom_beyond_those_A": 3.15, "Voronoi_volume_A3": 14.0, "from_the_nearest_Mo_site_A": 1.76, "Bader_charge_e": -0.24}, "host_atoms_well_off_their_sites": 2, "over_the_lowest_form_eV": {"r²SCAN": 0.0}}, {"form": "B", "Mo_atom_farthest_off_a_site": {"height_A": 0.82, "neighbours_A": {"Mo": [2.29, 2.36, 2.54, 2.68, 2.69, 2.74, 2.74, 2.87, 2.87]}, "next_atom_beyond_those_A": 3.13, "Voronoi_volume_A3": 14.1, "from_the_nearest_Mo_site_A": 1.8, "Bader_charge_e": -0.24}, "host_atoms_well_off_their_sites": 1, "over_the_lowest_form_eV": {"r²SCAN": 0.02}}, {"form": "C", "Mo_atom_farthest_off_a_site": {"height_A": 0.7, "neighbours_A": {"Mo": [2.35, 2.36, 2.49, 2.72, 2.72, 2.76, 2.77, 2.81, 2.81]}, "next_atom_beyond_those_A": 3.26, "Voronoi_volume_A3": 14.3, "from_the_nearest_Mo_site_A": 1.78, "Bader_charge_e": -0.18}, "host_atoms_well_off_their_sites": 1, "over_the_lowest_form_eV": {"r²SCAN": 0.03}}, {"form": "D", "Mo_atom_farthest_off_a_site": {"height_A": 0.9, "neighbours_A": {"Mo": [2.29, 2.42, 2.48, 2.64, 2.66, 2.75, 2.75, 2.88, 2.88]}, "next_atom_beyond_those_A": 3.15, "Voronoi_volume_A3": 14.0, "from_the_nearest_Mo_site_A": 1.77, "Bader_charge_e": -0.24}, "host_atoms_well_off_their_sites": 2, "over_the_lowest_form_eV": {"r²SCAN": 0.04}}, {"form": "E", "Mo_atom_farthest_off_a_site": {"height_A": 0.88, "neighbours_A": {"Mo": [2.29, 2.4, 2.49, 2.65, 2.66, 2.76, 2.76, 2.88, 2.88]}, "next_atom_beyond_those_A": 3.13, "Voronoi_volume_A3": 14.0, "from_the_nearest_Mo_site_A": 1.78, "Bader_charge_e": -0.23}, "host_atoms_well_off_their_sites": 2, "over_the_lowest_form_eV": {"r²SCAN": 0.04}}, {"form": "F", "Mo_atom_farthest_off_a_site": {"height_A": 0.87, "neighbours_A": {"Mo": [2.29, 2.4, 2.51, 2.66, 2.67, 2.72, 2.72, 2.88, 2.88]}, "next_atom_beyond_those_A": 3.16, "Voronoi_volume_A3": 14.0, "from_the_nearest_Mo_site_A": 1.78, "Bader_charge_e": -0.24}, "host_atoms_well_off_their_sites": 2, "over_the_lowest_form_eV": {"r²SCAN": 0.06}}, {"form": "G", "Mo_atom_farthest_off_a_site": {"height_A": 0.5, "neighbours_A": {"Mo": [2.27, 2.39, 2.53, 2.7, 2.73, 2.74, 2.75, 2.83, 2.85]}, "next_atom_beyond_those_A": 3.11, "Voronoi_volume_A3": 14.1, "from_the_nearest_Mo_site_A": 1.53, "Bader_charge_e": -0.27}, "host_atoms_well_off_their_sites": 1, "over_the_lowest_form_eV": {"r²SCAN": 0.24}}, {"form": "H", "Mo_atom_farthest_off_a_site": {"height_A": 0.47, "neighbours_A": {"Mo": [2.26, 2.39, 2.53, 2.7, 2.71, 2.74, 2.74, 2.85, 2.86]}, "next_atom_beyond_those_A": 3.09, "Voronoi_volume_A3": 14.1, "from_the_nearest_Mo_site_A": 1.48, "Bader_charge_e": -0.28}, "host_atoms_well_off_their_sites": 1, "over_the_lowest_form_eV": {"r²SCAN": 0.29}}, {"form": "I", "Mo_atom_farthest_off_a_site": {"height_A": 0.44, "neighbours_A": {"Mo": [2.25, 2.39, 2.5, 2.71, 2.72, 2.73, 2.74, 2.87, 2.88]}, "next_atom_beyond_those_A": 3.08, "Voronoi_volume_A3": 14.1, "from_the_nearest_Mo_site_A": 1.44, "Bader_charge_e": -0.3}, "host_atoms_well_off_their_sites": 2, "over_the_lowest_form_eV": {"r²SCAN": 0.38}}, {"form": "J", "Mo_atom_farthest_off_a_site": {"height_A": 0.28, "neighbours_A": {"Mo": [2.31, 2.44, 2.52, 2.6, 2.63, 2.82, 2.85, 2.9, 2.91]}, "next_atom_beyond_those_A": 3.15, "Voronoi_volume_A3": 14.3, "from_the_nearest_Mo_site_A": 1.37, "Bader_charge_e": -0.22}, "host_atoms_well_off_their_sites": 2, "over_the_lowest_form_eV": {"r²SCAN": 0.4}}, {"form": "K", "Mo_atom_farthest_off_a_site": {"height_A": 1.72, "neighbours_A": {"Mo": [2.47, 2.49, 2.54, 2.54, 2.69, 2.84, 2.98, 3.03, 3.09]}, "next_atom_beyond_those_A": 3.14, "Voronoi_volume_A3": 15.8, "from_the_nearest_Mo_site_A": 1.35, "Bader_charge_e": -0.02}, "host_atoms_well_off_their_sites": 4, "over_the_lowest_form_eV": {"r²SCAN": 0.41}}, {"form": "L", "Mo_atom_farthest_off_a_site": {"height_A": 1.7, "neighbours_A": {"Mo": [2.46, 2.5, 2.53, 2.54, 2.67, 2.82, 2.94, 3.07, 3.09]}, "next_atom_beyond_those_A": 3.17, "Voronoi_volume_A3": 15.8, "from_the_nearest_Mo_site_A": 1.36, "Bader_charge_e": -0.03}, "host_atoms_well_off_their_sites": 4, "over_the_lowest_form_eV": {"r²SCAN": 0.45}}], "formation_energy_eV": {"r²SCAN": 2.31, "PBEsol": 2.29, "RPBE": 2.17}, "main_hops": [{"hop": 1, "between_forms": ["E", "B"], "atoms_that_move_A": [["Mo", 0.6]], "Mo_at_the_top": {"height_A": 0.61, "neighbours_A": {"Mo": [2.62, 2.62, 2.84, 2.85, 2.97, 2.97, 3.09, 3.11, 3.15, 3.16, 3.18, 3.26]}, "next_atom_beyond_those_A": 3.38, "Voronoi_volume_A3": 18.2, "Bader_charge_e": 0.18}, "top_over_its_two_ends_eV": {"r²SCAN": [0.02, 0.04]}, "top_over_the_lowest_form_eV": {"r²SCAN": 0.06}}, {"hop": 2, "between_forms": ["C", "E"], "atoms_that_move_A": [["Mo", 1.98], ["Mo", 1.38], ["Mo", 1.15], ["Mo", 0.89]], "Mo_at_the_top": {"height_A": 1.14, "neighbours_A": {"Mo": [2.35, 2.36, 2.54, 2.54, 2.65, 2.82, 2.87, 2.88]}, "next_atom_beyond_those_A": 3.16, "Voronoi_volume_A3": 15.0, "Bader_charge_e": -0.16}, "top_over_its_two_ends_eV": {"r²SCAN": [0.3, 0.29]}, "top_over_the_lowest_form_eV": {"r²SCAN": 0.33}}, {"hop": 3, "between_forms": ["L", "K"], "atoms_that_move_A": [["Mo", 0.52]], "Mo_at_the_top": {"height_A": 0.73, "neighbours_A": {"Mo": [2.66, 2.68, 2.74, 2.84, 2.9, 2.93, 3.03, 3.13, 3.15, 3.19, 3.23]}, "next_atom_beyond_those_A": 3.37, "Voronoi_volume_A3": 18.2, "Bader_charge_e": 0.1}, "top_over_its_two_ends_eV": {"r²SCAN": [0.0, 0.04]}, "top_over_the_lowest_form_eV": {"r²SCAN": 0.45}}, {"hop": 4, "between_forms": ["H", "L"], "atoms_that_move_A": [["Mo", 1.24], ["Mo", 1.17]], "Mo_at_the_top": {"height_A": 1.81, "neighbours_A": {"Mo": [2.47, 2.52, 2.61, 2.69, 2.76, 2.77, 2.79, 2.85]}, "next_atom_beyond_those_A": 3.13, "Voronoi_volume_A3": 16.0, "Bader_charge_e": -0.09}, "top_over_its_two_ends_eV": {"r²SCAN": [0.43, 0.28]}, "top_over_the_lowest_form_eV": {"r²SCAN": 0.72}}], "lowest_route_along_[1-10]": {"hops_in_a_repeat": 4, "repeat_A": {"[1-10]": 4.46, "[11-3]": 0.0}, "highest_hop": 4, "migration_barrier_eV": {"r²SCAN": 0.72, "PBEsol": 0.72, "RPBE": 0.68}}, "lowest_route_along_[11-3]": {"hops_in_a_repeat": 6, "repeat_A": {"[1-10]": 0.0, "[11-3]": 5.22}, "highest_hop": 2, "migration_barrier_eV": {"r²SCAN": 0.33, "PBEsol": 0.31, "RPBE": 0.31}}}], "result": {"in the perfect crystal": {"carried_in_r²SCAN_by": "the Mo vacancy", "activation_energy_eV": {"r²SCAN": 4.42, "PBEsol": 4.22, "RPBE": 3.95}}, "along [1-10]": {"carried_in_r²SCAN_by": "the Mo interstitial", "activation_energy_eV": {"r²SCAN": 3.03, "PBEsol": 3.01, "RPBE": 2.85}}, "along [11-3]": {"carried_in_r²SCAN_by": "the Mo interstitial", "activation_energy_eV": {"r²SCAN": 2.64, "PBEsol": 2.6, "RPBE": 2.48}}, "easiest_direction_less_the_perfect_crystal_eV": {"r²SCAN": -1.78, "PBEsol": -1.63, "RPBE": -1.47}, "agreement": "The methods agree on the sign. In r²SCAN, PBEsol and RPBE the activation energy is lower along the boundary. They span 0.31 eV, or 17% of the largest.", "log10_rates": {"about": "The common logarithm of (kT/h) exp(−E/kT), per second, with that activation energy as E. The prefactor is assumed, and entropies and correlation are left out, so it may be off by a few powers of ten.", "at_100_C": {"easiest direction": {"r²SCAN": -22.8, "PBEsol": -22.2, "RPBE": -20.6, "spread": 2.2}, "perfect crystal": {"r²SCAN": -46.8, "PBEsol": -44.1, "RPBE": -40.5, "spread": 6.3}}, "at_400_C": {"easiest direction": {"r²SCAN": -6.6, "PBEsol": -6.3, "RPBE": -5.4, "spread": 1.2}, "perfect crystal": {"r²SCAN": -19.9, "PBEsol": -18.4, "RPBE": -16.4, "spread": 3.5}}}}, "structures": {"of": "the Mo interstitial, at the boundary, relaxed in r²SCAN", "cell_A": [[8.9117, 5.225, 0.0], [-8.9117, 5.225, 0.0], [0.0, 0.0, 25.9668]], "boundary_at_z_A": 12.98, "symbols": "Mo Mo Mo Mo Mo Mo Mo Mo Mo Mo Mo Mo Mo Mo Mo Mo Mo Mo Mo Mo Mo Mo Mo Mo Mo Mo Mo Mo Mo Mo Mo Mo Mo Mo Mo Mo Mo Mo Mo Mo Mo Mo Mo Mo Mo Mo Mo Mo Mo Mo Mo Mo Mo Mo Mo Mo Mo Mo Mo Mo Mo Mo Mo Mo Mo Mo Mo Mo Mo Mo Mo Mo Mo Mo Mo Mo Mo Mo Mo Mo Mo Mo Mo Mo Mo Mo Mo Mo Mo Mo Mo Mo Mo Mo Mo Mo Mo Mo Mo Mo Mo Mo Mo Mo Mo Mo Mo Mo Mo Mo Mo Mo Mo Mo Mo Mo Mo Mo Mo Mo Mo Mo Mo Mo Mo Mo Mo Mo Mo Mo Mo Mo Mo Mo Mo Mo Mo Mo Mo Mo Mo Mo Mo Mo Mo Mo Mo Mo Mo Mo Mo Mo Mo", "lowest_form_A": [[-4.46, 6.32, 0.65], [-2.23, 10.14, 0.96], [-4.46, 8.68, 1.87], [-4.46, 6.07, 24.1], [-2.23, 7.52, 25.01], [-4.46, 8.94, 25.31], [0.0, 1.1, 0.65], [2.23, 4.91, 0.96], [0.0, 3.46, 1.87], [0.0, 0.85, 24.1], [2.23, 2.3, 25.01], [0.0, 3.71, 25.31], [0.0, 6.32, 0.65], [2.23, 10.14, 0.96], [0.0, 8.68, 1.87], [0.0, 6.07, 24.1], [2.23, 7.52, 25.01], [0.0, 8.94, 25.31], [4.46, 6.32, 0.65], [6.68, 10.14, 0.96], [4.46, 8.68, 1.87], [4.46, 6.07, 24.1], [6.68, 7.52, 25.01], [4.46, 8.94, 25.31], [-2.23, 7.24, 2.44], [-4.46, 5.8, 3.14], [-2.22, 9.61, 3.76], [-4.46, 8.18, 4.47], [-2.23, 6.75, 5.12], [-4.46, 5.32, 5.79], [-2.23, 9.12, 6.46], [-4.46, 7.69, 7.14], [-2.25, 6.24, 7.81], [-4.44, 10.06, 8.43], [-4.46, 7.16, 9.79], [-2.24, 5.72, 10.58], [-4.38, 9.43, 11.0], [-2.18, 8.0, 12.56], [-4.41, 6.63, 12.3], [-4.39, 9.38, 13.63], [-2.2, 5.63, 14.09], [-4.43, 7.05, 14.86], [-2.21, 8.46, 15.49], [-4.43, 9.89, 16.2], [-2.22, 6.09, 16.82], [-4.45, 7.51, 17.51], [-2.22, 8.93, 18.18], [-4.44, 10.36, 18.85], [-2.23, 6.56, 19.52], [-4.45, 7.98, 20.18], [-2.23, 9.41, 20.86], [-4.46, 5.6, 21.5], [-2.23, 7.03, 22.2], [-4.46, 8.43, 22.83], [-2.23, 9.88, 23.53], [2.23, 2.02, 2.44], [0.0, 0.58, 3.14], [2.23, 4.39, 3.76], [-0.0, 2.95, 4.47], [2.23, 1.53, 5.12], [0.0, 0.1, 5.79], [2.23, 3.88, 6.45], [0.02, 2.46, 7.14], [2.23, 1.03, 7.83], [-0.01, 4.84, 8.43], [2.23, 3.41, 9.2], [0.0, 1.94, 9.79], [2.23, 0.48, 10.62], [-0.06, 4.21, 11.0], [2.23, 2.6, 12.78], [-0.04, 1.4, 12.31], [-0.06, 4.16, 13.63], [2.23, 0.37, 14.13], [-0.01, 1.82, 14.86], [2.23, 3.21, 15.52], [-0.01, 4.67, 16.2], [2.23, 0.86, 16.83], [0.0, 2.29, 17.51], [2.23, 3.7, 18.19], [-0.01, 5.14, 18.85], [2.23, 1.34, 19.52], [-0.0, 2.75, 20.18], [2.23, 4.18, 20.86], [-0.0, 0.37, 21.5], [2.23, 1.8, 22.2], [0.0, 3.21, 22.83], [2.23, 4.65, 23.53], [2.23, 7.25, 2.43], [-0.0, 5.8, 3.14], [2.23, 9.62, 3.76], [-0.01, 8.18, 4.47], [2.23, 6.76, 5.08], [-0.01, 5.32, 5.78], [2.23, 9.14, 6.45], [-0.02, 7.71, 7.11], [2.23, 6.28, 7.64], [-0.0, 10.06, 8.46], [2.23, 8.69, 9.17], [2.23, 6.06, 10.06], [2.23, 4.97, 12.07], [-0.01, 9.47, 11.01], [2.24, 8.08, 12.62], [0.06, 6.65, 12.3], [0.0, 9.42, 13.58], [2.23, 5.68, 14.39], [-0.01, 7.07, 14.84], [2.23, 8.49, 15.5], [-0.01, 9.9, 16.17], [2.23, 6.1, 16.89], [-0.0, 7.52, 17.52], [2.23, 8.95, 18.17], [0.0, 10.36, 18.84], [2.23, 6.56, 19.53], [0.0, 7.98, 20.18], [2.23, 9.41, 20.86], [-0.0, 5.6, 21.5], [2.23, 7.03, 22.21], [0.0, 8.43, 22.83], [2.23, 9.88, 23.53], [6.68, 7.24, 2.44], [4.46, 5.8, 3.13], [6.68, 9.61, 3.76], [4.46, 8.18, 4.47], [6.69, 6.75, 5.12], [4.47, 5.32, 5.78], [6.69, 9.12, 6.46], [4.48, 7.71, 7.11], [6.71, 6.24, 7.81], [4.47, 10.06, 8.46], [6.71, 8.61, 9.17], [4.56, 7.22, 9.76], [6.71, 5.72, 10.58], [4.47, 9.48, 11.01], [6.65, 8.0, 12.56], [4.4, 6.65, 12.3], [4.47, 9.42, 13.58], [6.67, 5.63, 14.1], [4.48, 7.07, 14.84], [6.68, 8.46, 15.49], [4.47, 9.9, 16.17], [6.68, 6.09, 16.82], [4.46, 7.52, 17.52], [6.68, 8.94, 18.18], [4.46, 10.36, 18.84], [6.68, 6.56, 19.51], [4.46, 7.98, 20.18], [6.68, 9.41, 20.86], [4.46, 5.6, 21.5], [6.68, 7.03, 22.2], [4.46, 8.43, 22.83], [6.68, 9.88, 23.53], [-2.24, 8.61, 9.17], [-0.1, 7.22, 9.76]], "top_of_the_easiest_route_A": [[-4.46, 6.32, 0.65], [-2.23, 10.14, 0.96], [-4.46, 8.68, 1.87], [-4.46, 6.07, 24.1], [-2.23, 7.52, 25.01], [-4.46, 8.94, 25.31], [0.0, 1.1, 0.65], [2.23, 4.91, 0.96], [0.0, 3.46, 1.87], [0.0, 0.85, 24.1], [2.23, 2.3, 25.01], [0.0, 3.71, 25.31], [0.0, 6.32, 0.65], [2.23, 10.14, 0.96], [0.0, 8.68, 1.87], [0.0, 6.07, 24.1], [2.23, 7.52, 25.01], [0.0, 8.94, 25.31], [4.46, 6.32, 0.65], [6.68, 10.14, 0.96], [4.46, 8.68, 1.87], [4.46, 6.07, 24.1], [6.68, 7.52, 25.01], [4.46, 8.94, 25.31], [-2.23, 7.27, 2.44], [-4.46, 5.83, 3.14], [-2.23, 9.65, 3.76], [-4.46, 8.23, 4.47], [-2.23, 6.82, 5.12], [-4.45, 5.39, 5.79], [-2.22, 9.19, 6.46], [-4.46, 7.77, 7.14], [-2.24, 6.35, 7.8], [-4.43, 10.17, 8.43], [-2.2, 8.7, 9.13], [-4.47, 7.31, 9.82], [-2.24, 5.87, 10.51], [-4.27, 9.65, 11.04], [-4.36, 6.69, 12.34], [-4.48, 9.28, 13.65], [-2.19, 5.46, 13.96], [-4.43, 6.88, 14.92], [-2.25, 8.34, 15.46], [-4.44, 9.78, 16.19], [-2.22, 5.97, 16.81], [-4.45, 7.41, 17.52], [-2.23, 8.84, 18.16], [-4.45, 10.27, 18.84], [-2.23, 6.48, 19.51], [-4.45, 7.91, 20.18], [-2.23, 9.35, 20.85], [-4.46, 5.55, 21.5], [-2.23, 6.99, 22.2], [-4.46, 8.4, 22.83], [-2.23, 9.85, 23.53], [2.23, 2.05, 2.44], [0.0, 0.61, 3.14], [2.23, 4.43, 3.76], [0.0, 3.0, 4.47], [2.23, 1.59, 5.12], [0.0, 0.17, 5.79], [2.23, 3.97, 6.46], [0.01, 2.55, 7.14], [2.23, 1.14, 7.81], [-0.01, 4.94, 8.43], [2.24, 3.55, 9.15], [0.02, 2.08, 9.82], [2.23, 0.67, 10.58], [-0.17, 4.42, 11.04], [2.22, 2.38, 13.04], [-0.09, 1.45, 12.34], [0.02, 4.06, 13.65], [2.23, 0.12, 14.08], [-0.03, 1.66, 14.92], [2.23, 3.09, 15.58], [-0.02, 4.56, 16.19], [2.23, 0.72, 16.84], [-0.0, 2.18, 17.52], [2.23, 3.61, 18.19], [-0.01, 5.05, 18.84], [2.23, 1.25, 19.52], [-0.01, 2.69, 20.18], [2.23, 4.12, 20.86], [-0.0, 0.32, 21.5], [2.23, 1.76, 22.2], [-0.0, 3.18, 22.83], [2.23, 4.63, 23.54], [2.23, 7.27, 2.44], [-0.0, 5.83, 3.13], [2.23, 9.66, 3.76], [0.0, 8.23, 4.47], [2.23, 6.81, 5.09], [-0.01, 5.38, 5.78], [2.23, 9.22, 6.46], [0.0, 7.78, 7.11], [2.23, 6.39, 7.7], [0.01, 10.17, 8.47], [2.24, 8.79, 9.13], [-0.04, 7.34, 9.76], [2.24, 6.13, 10.24], [0.01, 9.62, 11.1], [2.23, 8.28, 11.99], [2.24, 4.41, 11.84], [-0.04, 9.28, 13.64], [2.23, 5.52, 14.25], [-0.03, 6.91, 14.87], [2.23, 8.33, 15.47], [-0.02, 9.78, 16.17], [2.23, 5.98, 16.85], [-0.01, 7.41, 17.51], [2.23, 8.84, 18.17], [-0.0, 10.27, 18.84], [2.23, 6.49, 19.51], [-0.0, 7.91, 20.18], [2.23, 9.35, 20.85], [-0.0, 5.55, 21.5], [2.23, 6.99, 22.2], [-0.0, 8.41, 22.83], [2.23, 9.85, 23.53], [6.68, 7.27, 2.44], [4.46, 5.83, 3.13], [6.68, 9.65, 3.76], [4.46, 8.23, 4.47], [6.69, 6.82, 5.12], [4.47, 5.38, 5.78], [6.68, 9.19, 6.46], [4.46, 7.78, 7.11], [6.7, 6.35, 7.8], [4.46, 10.17, 8.47], [6.67, 8.7, 9.13], [4.5, 7.34, 9.76], [6.71, 5.87, 10.5], [4.46, 9.63, 11.1], [6.62, 8.17, 11.97], [4.34, 6.72, 12.31], [4.5, 9.28, 13.64], [6.64, 5.45, 13.96], [4.48, 6.91, 14.87], [6.71, 8.34, 15.46], [4.47, 9.78, 16.17], [6.68, 5.97, 16.81], [4.46, 7.41, 17.51], [6.68, 8.84, 18.16], [4.46, 10.27, 18.84], [6.68, 6.48, 19.51], [4.46, 7.91, 20.18], [6.68, 9.35, 20.85], [4.45, 5.55, 21.5], [6.68, 6.99, 22.2], [4.46, 8.4, 22.83], [6.68, 9.85, 23.53], [-2.15, 8.17, 11.97], [0.12, 6.71, 12.31]]}, "run_times": ["search for forms and paths on the learned potential PET-MAD, 4 runs (129 to 153 atoms): 23 to 4,167 s each on 16 vCPUs (AMD EPYC, AMD EPYC 9755, Intel Xeon).", "r²SCAN relaxations of forms, paths and saddles in the DFT code, 79 runs (127 to 153 atoms): 190 to 8,907 s each on 8 vCPUs (AMD EPYC, AMD EPYC 9755, Intel Xeon).", "search for forms and paths on the learned potential PET-MAD, 48 runs (127 to 153 atoms): 2 to 1,983 s each on 8 vCPUs (AMD EPYC, AMD EPYC 9755, Intel Xeon).", "r²SCAN single point, with a search for lower electronic states, in the DFT code, 20 runs (128 to 153 atoms): 265 to 4,682 s each on 16 vCPUs (AMD EPYC, AMD EPYC 9755, Intel Xeon).", "PBEsol stresses of the perfect crystal, for its lattice, in the DFT code (1 atoms): 5 s on 16 vCPUs (AMD EPYC).", "PBEsol single point, with a search for lower electronic states, in the DFT code, 11 runs (129 to 153 atoms): 21 to 34 s each on one H100.", "RPBE stresses of the perfect crystal, for its lattice, in the DFT code (1 atoms): 4 s on 16 vCPUs (AMD EPYC).", "RPBE single point, with a search for lower electronic states, in the DFT code, 12 runs (127 to 153 atoms): 17 to 27 s each on one H100.", "r²SCAN relaxations of forms, paths and saddles in the DFT code, 57 runs (129 to 153 atoms): 9 to 66 s each on one H100.", "force constants on the learned potential PET-MAD, from which DFT's optimiser starts, 12 runs (153 atoms): 36 to 72 s each on 8 vCPUs (AMD EPYC, AMD EPYC 9755, Intel Xeon).", "r²SCAN single point, with a search for lower electronic states, in the DFT code, 9 runs (127 to 153 atoms): 32 to 52 s each on one H100.", "r²SCAN single point, with a search for lower electronic states, in the DFT code, 2 runs (127 to 152 atoms): 33 to 46 s each on one H200.", "PBEsol single point, with a search for lower electronic states, in the DFT code, 3 runs (127 to 152 atoms): 23 to 27 s each on one H200.", "RPBE single point, with a search for lower electronic states, in the DFT code, 2 runs (127 to 152 atoms): 15 to 24 s each on one H200.", "PBEsol single point, with a search for lower electronic states, in the DFT code (128 atoms): 143 s on 16 vCPUs (AMD EPYC).", "RPBE single point, with a search for lower electronic states, in the DFT code (128 atoms): 108 s on 16 vCPUs (AMD EPYC)."]}